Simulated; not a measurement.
{"material": "amorphous Al₅₉Sc₂₇Ti₉Si₅ oxide", "family": "silicate, aluminate and oxynitride glasses", "design": {"Al": 59, "Mg": 0, "Sr": 0, "La": 0, "Y": 0, "Sc": 27, "Ta": 0, "Ti": 9, "nitrogen": 0}, "nominal_atomic_percent": {"Al": 22.96, "Sc": 10.51, "Ti": 3.5, "Si": 1.95, "O": 61.09}, "method": "One small cell of this glass, which a learned potential quenched from the melt. r²SCAN in the DFT code relaxed the atoms without spin, in a cell whose volume the potential had set, and HSE06 was run on the result. A gap lies between a cell's highest filled and lowest empty levels at Γ, so tail and defect states count. The formation energy is from the elements' crystals and O₂ and N₂ molecules, with no correction. The quench is many orders of magnitude faster than any real melt's, and the glass has no hydrogen or pores, so a deposited film may be denser or lighter. This composition may crystallise or unmix when it is really melted.", "check_against_measurements": "None of these values has been checked against measurements.", "atoms_in_the_cell": {"Al": 19, "O": 50, "Sc": 9, "Si": 1, "Ti": 3}, "shows_crystalline_order": false, "formation_energy_ev_per_atom": -3.269, "r2scan_gap_ev": 3.231, "hse06_gap_ev": 4.569, "relaxation": {"converged": true, "steps": 12, "energy_change_ev": -0.096, "largest_force_left_ev_per_angstrom": 0.021}, "structure_from_the_learned_potential": {"cubic_cell_side_angstrom": 9.878, "positions_angstrom": {"Al": [[9.094, 0.215, 2.671], [0.045, 2.519, 7.162], [1.198, 8.488, 2.794], [2.976, 6.949, 8.858], [7.536, 0.051, 9.657], [4.738, 8.609, 5.177], [6.745, 0.747, 5.258], [6.219, 0.487, 2.527], [1.886, 4.563, 5.538], [2.073, 7.746, 6.196], [7.436, 3.691, 5.424], [9.686, 9.582, 5.735], [6.19, 6.473, 4.291], [9.593, 8.004, 8.503], [6.949, 8.418, 7.028], [0.536, 0.901, 0.336], [9.36, 3.705, 0.057], [6.205, 2.82, 0.477], [8.036, 2.561, 2.55]], "O": [[1.241, 4.251, 3.873], [8.677, 7.179, 0.28], [3.699, 8.522, 9.386], [8.04, 2.727, 0.725], [6.448, 4.692, 0.692], [1.199, 7.111, 8.922], [5.697, 9.654, 4.071], [5.486, 9.694, 6.544], [8.607, 5.231, 5.829], [6.055, 4.83, 4.822], [9.824, 1.857, 2.189], [3.636, 4.484, 5.538], [0.588, 8.445, 6.828], [1.272, 4.128, 0.605], [7.662, 9.787, 1.552], [0.777, 1.13, 6.176], [0.247, 2.282, 8.943], [0.142, 9.244, 4.019], [4.983, 9.808, 1.406], [4.514, 7.066, 4.093], [1.442, 3.584, 6.908], [3.329, 1.452, 7.604], [2.905, 6.489, 0.953], [3.748, 5.307, 8.654], [4.425, 3.109, 0.08], [3.668, 4.365, 2.585], [2.905, 8.383, 2.727], [6.096, 2.379, 5.271], [2.142, 1.625, 0.658], [3.05, 2.029, 4.39], [7.548, 6.575, 3.161], [6.124, 2.305, 2.29], [8.22, 3.729, 3.793], [7.979, 9.556, 6.073], [3.461, 7.229, 7.109], [9.065, 4.803, 8.554], [0.811, 6.77, 2.718], [2.974, 9.186, 5.471], [6.086, 7.357, 5.876], [1.696, 6.345, 5.21], [6.351, 1.36, 9.297], [9.25, 9.706, 9.099], [8.987, 4.999, 1.548], [6.611, 5.05, 7.485], [8.372, 2.639, 6.481], [6.58, 8.8, 8.702], [0.473, 9.376, 1.508], [8.276, 7.179, 7.543], [5.54, 6.951, 1.302], [7.845, 1.036, 3.695]], "Sc": [[2.62, 2.96, 9.043], [0.679, 6.139, 0.763], [4.866, 0.19, 8.531], [9.326, 5.387, 3.745], [4.799, 5.582, 6.8], [4.711, 3.357, 4.161], [1.858, 2.936, 2.319], [4.449, 5.057, 0.721], [2.816, 6.142, 3.316]], "Si": [[8.161, 5.518, 7.399]], "Ti": [[4.16, 8.226, 1.321], [7.446, 6.214, 1.259], [2.653, 1.145, 5.917]]}}, "structure_relaxed_by_dft": {"cubic_cell_side_angstrom": 9.878, "positions_angstrom": {"Al": [[9.111, 0.22, 2.657], [0.053, 2.541, 7.162], [1.222, 8.49, 2.791], [2.957, 6.923, 8.889], [7.541, 0.033, 9.649], [4.745, 8.596, 5.162], [6.735, 0.729, 5.234], [6.228, 0.476, 2.499], [1.873, 4.557, 5.53], [2.078, 7.723, 6.217], [7.447, 3.658, 5.41], [9.69, 9.587, 5.728], [6.196, 6.442, 4.327], [9.595, 8.009, 8.516], [6.945, 8.423, 7.022], [0.548, 0.929, 0.338], [9.359, 3.717, 0.028], [6.204, 2.816, 0.464], [8.031, 2.565, 2.52]], "O": [[1.221, 4.234, 3.872], [8.663, 7.191, 0.285], [3.7, 8.511, 9.383], [8.04, 2.753, 0.7], [6.449, 4.693, 0.719], [1.186, 7.118, 8.93], [5.706, 9.631, 4.044], [5.487, 9.687, 6.534], [8.561, 5.228, 5.834], [6.048, 4.81, 4.887], [9.818, 1.86, 2.143], [3.623, 4.497, 5.535], [0.597, 8.453, 6.823], [1.252, 4.139, 0.609], [7.681, 9.785, 1.54], [0.773, 1.147, 6.162], [0.27, 2.297, 8.939], [0.15, 9.242, 4.012], [5.005, 9.788, 1.352], [4.516, 7.027, 4.116], [1.445, 3.608, 6.927], [3.336, 1.456, 7.621], [2.894, 6.485, 0.946], [3.686, 5.258, 8.666], [4.439, 3.113, 0.058], [3.635, 4.347, 2.582], [2.926, 8.362, 2.737], [6.109, 2.362, 5.253], [2.165, 1.654, 0.654], [3.119, 1.998, 4.484], [7.532, 6.567, 3.179], [6.14, 2.288, 2.268], [8.222, 3.729, 3.778], [7.979, 9.559, 6.06], [3.45, 7.188, 7.138], [9.063, 4.835, 8.55], [0.807, 6.775, 2.722], [2.978, 9.152, 5.484], [6.082, 7.353, 5.886], [1.691, 6.346, 5.205], [6.371, 1.352, 9.286], [9.257, 9.715, 9.097], [8.975, 5.027, 1.559], [6.585, 5.126, 7.569], [8.373, 2.651, 6.51], [6.56, 8.796, 8.698], [0.509, 9.393, 1.507], [8.289, 7.206, 7.533], [5.528, 6.953, 1.302], [7.862, 1.036, 3.682]], "Sc": [[2.651, 2.993, 8.993], [0.655, 6.168, 0.778], [4.876, 0.193, 8.548], [9.313, 5.388, 3.743], [4.786, 5.568, 6.821], [4.702, 3.358, 4.197], [1.843, 2.986, 2.244], [4.452, 5.063, 0.722], [2.824, 6.15, 3.304]], "Si": [[8.138, 5.544, 7.407]], "Ti": [[4.167, 8.229, 1.299], [7.43, 6.217, 1.263], [2.647, 1.102, 5.948]]}}, "run_times": ["a learned potential's quench at 7 K/ps in LAMMPS, 4 melts to a run, 4 runs (401 atoms): 2,865 to 3,291 s each on 4 vCPUs (Intel Xeon).", "a learned potential's quench of 6 small cells in LAMMPS (80 atoms): 215 s on 4 vCPUs (Intel Xeon).", "r²SCAN relaxation, 6 runs (80 to 82 atoms): 29 to 76 s each on 16 vCPUs (AMD EPYC, Intel Xeon).", "r²SCAN single point, 6 runs (80 to 82 atoms): 7 to 15 s each on 16 vCPUs (AMD EPYC, Intel Xeon).", "HSE06 single point, 6 runs (80 to 82 atoms): 12 to 26 s each on 16 vCPUs (AMD EPYC)."]}